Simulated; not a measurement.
{"formula": "Y4Hf3O12", "space_group": "P-1", "property": "Bader charges", "method": {"name": "r²SCAN, with Bader's analysis of the density", "program": "our DFT code", "known_error": "In our tests on over 100 crystals, our DFT code's and VASP's mean charges of an element differed by 0.01 e in the median, and by about 0.3 e at most, in perchlorates, where our DFT code's match a calculation with all the electrons."}, "notes": ["A Bader charge is not an oxidation state: in a salt it's usually smaller, and in an alloy it also counts how the atoms share the space.", "Our own script averages the atoms' charges, and gives any maximum of the density on a bond between two like atoms of a non-metal or metalloid to those atoms.", "The values leave out spin–orbit coupling.", "The remaining notes are on the crystal's structure and ground state.", "The gap in r²SCAN is typically 20 to 30% too narrow, by our tests."], "caution": "The crystal's structure or ground state is in some doubt; see the notes after the results.", "values": {"mean_charges_e": {"Y": 2.24, "Hf": 2.71, "O": -1.42}, "mean_basin_volumes_Å3": {"Y": 12.2, "Hf": 10.3, "O": 14.0}}, "structure": {"cell": {"a": 6.336, "b": 6.432, "c": 12.714, "alpha": 99.26, "beta": 99.21, "gamma": 99.31}, "sites": [["Y", "2i", 0.1139, 0.1332, 0.4016], ["Y", "2i", 0.1909, 0.3888, 0.6822], ["Y", "2i", 0.2045, 0.3902, 0.1815], ["Y", "2i", 0.358, 0.6951, 0.9483], ["Hf", "2i", 0.1073, 0.1426, 0.9055], ["Hf", "2i", 0.3525, 0.6708, 0.4476], ["Hf", "2i", 0.4911, 0.9929, 0.7467], ["O", "2i", 0.0647, 0.8337, 0.9622], ["O", "2i", 0.0698, 0.4129, 0.8426], ["O", "2i", 0.0916, 0.8182, 0.4615], ["O", "2i", 0.0952, 0.4338, 0.343], ["O", "2i", 0.1796, 0.0545, 0.7165], ["O", "2i", 0.1851, 0.0328, 0.2039], ["O", "2i", 0.3132, 0.402, 0.028], ["O", "2i", 0.3287, 0.423, 0.534], ["O", "2i", 0.4223, 0.076, 0.9046], ["O", "2i", 0.4263, 0.7005, 0.2944], ["O", "2i", 0.4273, 0.6835, 0.7783], ["O", "2i", 0.476, 0.1161, 0.4106]], "relaxed_in": "r²SCAN", "starting_structure": "a guess, made by putting other elements into another crystal's structure, and relaxing or resizing it with learned potentials"}, "ground_state": {"method": "r²SCAN", "program": "our DFT code", "energy_above_hull_meV_per_atom": 10, "magnetic_order": "none"}, "notes_on_the_results": {"notes": ["The remaining notes are on the crystal's structure and ground state.", "The crystal lies 10 meV per atom above another structure of this formula, one from our own calculations in space group P-1 too but with its atoms arranged differently."]}, "run_times": {"this_property": ["Our DFT code, r²SCAN single point with Bader charges (38 atoms, 100 k-points): 47 s on 16 vCPUs (AMD EPYC)."]}}